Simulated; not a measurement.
{"formula": "La6FeGe2S14", "space_group": "P3", "property": "effective masses", "method": {"name": "r²SCAN without spin–orbit coupling or phonons, as the bare bands' conductivity masses, averaged over each edge's carriers at 300 K", "program": "The DFT code and BoltzTraP2 26.3.1", "known_error": "We have no test on magnets or on bands as narrow as its electrons' and holes', whose masses depend strongly on the functional, and whose real carriers often hop as small polarons."}, "notes": ["A carrier's mass is the harmonic mean over directions.", "The distance to the next band is the least at one k-point, among the states within 0.1 eV of the edge.", "The masses are averaged over magnetic domains.", "A density-of-states mass is that of one band with both spins which would hold as many carriers.", "The moments are held in their order, which a real crystal may have lost at 300 K. Another order, even of nearly the same energy, can halve or double a heavy mass.", "Values are capped at 50 mₑ. A heavier mass is only rough, and the interpolation's noise can make it far too light.", "The remaining notes are on the crystal's structure and ground state.", "r²SCAN can choose the wrong magnetic order, or give one to a crystal that really has none."], "caution": "Some of these results are doubtful; see the notes after them.", "structure": {"cell": {"a": 10.355, "c": 5.854}, "sites": [["La", "3d", 0.1264, 0.3551, 0], ["La", "3d", 0.356, 0.2306, 0.4972], ["Fe", "1a", 0, 0, 0.7313], ["Ge", "1b", "1/3", "2/3", 0.585], ["Ge", "1c", "2/3", "1/3", 0.0785], ["S", "1b", "1/3", "2/3", 0.2126], ["S", "1c", "2/3", "1/3", 0.7066], ["S", "3d", 0.0837, 0.2403, 0.4973], ["S", "3d", 0.1075, 0.5853, 0.732], ["S", "3d", 0.2403, 0.1541, 0.9681], ["S", "3d", 0.5207, 0.1079, 0.2267]], "relaxed_in": "r²SCAN", "starting_structure": "a guess, made by putting other elements into another crystal's structure, and relaxing or resizing it with learned potentials"}, "values": {"electron_mass_mₑ": 6.9, "electron_masses_by_direction_mₑ": {"in the ab plane": 13, "along c": 3.5}, "electron_density_of_states_mass_mₑ": 3.9, "effective_density_of_conduction_states_at_300_K_per_cm3": 1.9e+20, "conduction_bottom_at": "L", "distance_to_the_next_conduction_band_of_its_spin_eV": 0.31, "distance_to_the_conduction_bottom_of_the_other_spin_eV": 0.5, "hole_mass_mₑ": 6.8, "hole_masses_by_direction_mₑ": {"in the ab plane": "over 50", "along c": 2.4}, "hole_density_of_states_mass_mₑ": 4.5, "effective_density_of_valence_states_at_300_K_per_cm3": 2.4e+20, "valence_top_at": "M", "distance_to_the_next_valence_band_of_its_spin_eV": 0.99, "distance_to_the_valence_top_of_the_other_spin_eV": 0.67}, "ground_state": {"method": "r²SCAN", "program": "dft", "energy_above_hull_meV_per_atom": 0, "magnetic_order": "ferromagnetic", "kind_of_order_is_decided_in_this_method": false}, "notes_on_the_results": {"notes": ["Holes, whose edge lies at M: 100 mₑ in the ab plane and 2.38 along c, with a harmonic mean of 6.82. Their density-of-states mass, that of one band with both spins which would hold as many carriers as all their valleys do, is 4.46 mₑ. At the edge's own wavevector, the next band of its spin lies 1.18 eV lower. Among the states within 0.1 eV of the edge, that vertical distance falls to about 0.99 eV. The other spin's edge lies about 0.67 eV lower.", "HSE06 puts the conduction bottom at M, so the electrons' masses may differ from these.", "The gap of these bands, 0.82 eV, is well under HSE06's, 2.60, but HSE06 can overstate the gaps of such compounds, so either may be the nearer.", "The remaining notes are on the crystal's structure and ground state.", "The magnetic order is undecided, since the lowest states are too close to rank with confidence.", "A distortion to a lower symmetry strains the crystal by up to 0.5% and shifts atoms by up to 0.04 Å, which is averaged out in the structure that is given.", "Without a U, the gap in r²SCAN of a compound with moments on an open d shell can be several times too narrow."]}, "run_times": {"this_property": ["r²SCAN single point with band energies, 5 runs (23 atoms, 96 k-points, spin-polarised): from 89 s (bands at 1 k-point) to 6.1 min (bands at 320 k-points) on 16 vCPUs (AMD EPYC), summing to 19 min.", "BoltzTraP2, band interpolation and Boltzmann transport (23 atoms, 4 bands, 300 irreducible k-points): 3 s on 4 vCPUs (AMD EPYC).", "Together these used 5.0 vCPU-hours."]}}